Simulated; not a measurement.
{"subject": "Diffusion of the Si interstitial along the Σ11 (113)[1-10] symmetric tilt boundary of CoSi2 (fluorite)", "series": ["Interstitials diffusing along the Σ11 (113)[1-10] symmetric tilt boundary of CoSi2 (fluorite), in which the moving element changes", "Diffusion of the Si interstitial along grain boundaries of CoSi2 (fluorite), in which the boundary changes"], "method": "Plane-wave PAW r²SCAN, at a cutoff of 510 eV, with no spin–orbit coupling, zero-point energy, tunnelling or entropy. The periodic cell has 180 sites and one defect, 8.4 Å from its images. Its size is fixed, as are the atoms at its second boundary, 12.1 Å away. The perfect crystal's cell has 96 sites, and meshes that are about as dense. The perfect crystal's lowest form was also relaxed in r²SCAN in a cell of 324 sites. That changes its lowest energy by -0.23 eV in r²SCAN, and the segregation energies count from there. PBEsol and RPBE take r²SCAN's change. The perfect crystal's barriers are still the smaller cell's. A learned potential proposed the defect's forms and the hops between them, some of several atoms at once, within about 4.5 Å of the boundary. An optimiser of ours then relaxed on r²SCAN's forces the forms that might be lowest, and the forms and saddles of the lowest routes, aiming at 0.03 eV/Å, on 4 k-points and with a Gaussian smearing of 0.25 eV. Those runs had no spin. Hops in which atoms pass from site to site in a ring round the cell, or that take an antisite about half its width from the rest of the defect, were left out. Each relaxed hop was traced from end to end, in steps that move no atom by more than about 1 Å, so a short one may have no points but its ends and its top. No frequencies were calculated. Each energy is a single point on 25 k-points, with a search for lower electronic states, extrapolated from a smearing of 0.15 eV. There the program solves a few k-points and interpolates to the rest, and the search's trials take a coarser mesh. The other methods are such single points on r²SCAN's deciding structures, on 25 k-points, scaled to their own volume of CoSi2: PBEsol (390 eV, lengths × 0.9993) and RPBE (390 eV, lengths × 1.0144). Lengths, charges and moments are r²SCAN's. A route is a chain of hops that carries the defect on without end, at least partly along the named direction, and its migration barrier is its highest point over that defect's lowest form. Forms with Si on the other element's site, beside an extra atom of that, were sought too, and a barrier counts from one if it's lowest. Hops to them weren't sought systematically, though any that turned up count, and that atom wasn't followed away. The clean boundary has the crystal's composition, and a strongly bound defect may mean that a real one doesn't. Each migration barrier counts from the lowest state in its own cell, so where the boundary binds the mover it can have a higher one than the crystal and still carry more.", "known_errors": "In random cases without a gap, a second search, twice as hard and on another potential, changed the easiest direction's value by 0.03 eV on average (2% of the mean value), and by over 0.1 eV in 4 of 32, and the other direction's by 0.02 eV on average (1% of the mean value), and by over 0.1 eV in 3 of 32. In tests, mostly of metals' grain boundaries, a new search in a cell of about twice the area changed the easiest direction's value by 0.15 eV on average (8% of the mean value), and by over 0.1 eV in 7 of 12, and the other direction's by 0.13 eV on average (6% of the mean value), and by over 0.1 eV in 3 of 11. One ordered boundary or interface at 0 K isn't a real one, which is more disordered and has many routes. ", "lab_check": "Too few measurements could be compared to pass or fail our migration barriers in conducting compounds. The mean error of r²SCAN was 1.56 eV for 3 loosely measured activation energies of guests in films of TiN (205% of their size, with all of ours too high). Such measurements disagree widely, and a film may have open gaps between its grains.", "clean_boundary": {"method": "r²SCAN", "crystal": "fluorite", "sigma": 11, "disorientation_deg": 50.48, "energy_J_m2": 1.024, "excess_volume_A": 0.06, "roomiest_hole_radius_A": 2.29, "roomiest_hole_radius_in_the_bulk_A": 2.3, "repeat_in_coincidence_cells": 2, "found_by": "A search of 2,272 trials on interatomic potentials, ranked by the learned PET-MAD, varied the grains' slide, the boundary's number of atoms and its repeat, at the crystal's composition. r²SCAN relaxed the lowest candidates, and this is the lowest of those that ended soundly, or the simplest that ties with it."}, "doubts": ["Some of these results are doubtful; see the notes after them."], "in_the_perfect_crystal": [{"defect": "the Si interstitial", "searched": {"PET-MAD": {"starts": 61, "forms": 1, "paths": 4}, "r²SCAN": {"forms": 4, "paths": 1}}, "forms": [{"form": "A", "antisites": ["Si on Co"], "atoms_between_sites": ["Co"], "Si_atom_farthest_off_a_site": {"neighbours_A": {"Si": [2.44, 2.45, 2.45, 2.45, 2.45, 2.46, 2.46, 2.46]}, "next_atom_beyond_those_A": 3.72, "Voronoi_volume_A3": 12.7, "from_the_nearest_Si_site_A": 2.3, "Bader_charge_e": -0.79}, "host_atoms_well_off_their_sites": 2, "over_the_lowest_form_eV": {"r²SCAN": 0.0}}, {"form": "B", "antisites": ["Si on Co"], "atoms_between_sites": ["Co"], "Si_atom_farthest_off_a_site": {"neighbours_A": {"Co": [2.23], "Si": [2.41, 2.41, 2.41, 2.42, 2.58, 2.58, 2.59, 2.59]}, "next_atom_beyond_those_A": 3.72, "Voronoi_volume_A3": 12.5, "from_the_nearest_Si_site_A": 2.28, "Bader_charge_e": -0.43}, "host_atoms_well_off_their_sites": 2, "over_the_lowest_form_eV": {"r²SCAN": 0.09}}, {"form": "C", "atoms_between_sites": ["Si"], "Si_atom_farthest_off_a_site": {"neighbours_A": {"Si": [2.47, 2.47, 2.47, 2.47, 2.47, 2.48, 2.48, 2.48], "Co": [2.54, 2.54, 2.54, 2.54, 2.54, 2.55]}, "next_atom_beyond_those_A": 4.4, "Voronoi_volume_A3": 10.5, "from_the_nearest_Si_site_A": 2.3, "Bader_charge_e": 0.46}, "host_atoms_well_off_their_sites": 1, "over_the_lowest_form_eV": {"r²SCAN": 0.97}}], "main_hops": [{"hop": 1, "between_forms": ["C", "C"], "atoms_that_move_A": [["Si", 2.25], ["Si", 2.25]], "Si_at_the_top": {"neighbours_A": {"Co": [2.12, 2.23, 2.23], "Si": [2.2, 2.3, 2.3]}, "next_atom_beyond_those_A": 2.6, "Voronoi_volume_A3": 11.8}, "top_over_its_two_ends_eV": {"r²SCAN": [2.06, 2.06]}, "top_over_the_lowest_form_eV": {"r²SCAN": 3.03}}], "lowest_route_in_any_direction": {"hops_in_a_repeat": 1, "repeat_A": 3.76, "highest_hop": 1, "migration_barrier_eV": {"r²SCAN": 3.03, "PBEsol": 2.78, "RPBE": 2.61}}}], "at_the_boundary": [{"defect": "the Si interstitial", "searched": {"PET-MAD": {"starts": 372, "forms": 43, "paths": 893}, "r²SCAN": {"forms": 8, "paths": 4, "further_tops_looked_at": 50}}, "forms": [{"form": "A", "atoms_between_sites": ["Si"], "Si_atom_farthest_off_a_site": {"height_A": 0.06, "neighbours_A": {"Co": [2.28, 2.3], "Si": [2.3, 2.33, 2.43, 2.47]}, "next_atom_beyond_those_A": 3.09, "Voronoi_volume_A3": 13.6, "from_the_nearest_Si_site_A": 1.91}, "host_atoms_well_off_their_sites": 1, "over_the_lowest_form_eV": {"r²SCAN": 0.0}}, {"form": "B", "atoms_between_sites": ["Co", "Si"], "Si_atom_farthest_off_a_site": {"height_A": 0.05, "neighbours_A": {"Co": [2.28, 2.29], "Si": [2.31, 2.32, 2.43, 2.45]}, "next_atom_beyond_those_A": 3.1, "Voronoi_volume_A3": 13.6, "from_the_nearest_Si_site_A": 1.9}, "host_atoms_well_off_their_sites": 2, "over_the_lowest_form_eV": {"r²SCAN": 0.01}}, {"form": "C", "atoms_between_sites": ["Co", "Si"], "Si_atom_farthest_off_a_site": {"height_A": 0.04, "neighbours_A": {"Co": [2.26, 2.27], "Si": [2.3, 2.33, 2.41, 2.42]}, "next_atom_beyond_those_A": 3.03, "Voronoi_volume_A3": 13.4, "from_the_nearest_Si_site_A": 2.01}, "host_atoms_well_off_their_sites": 2, "over_the_lowest_form_eV": {"r²SCAN": 0.17}}, {"form": "D", "antisites": ["Si on Co"], "atoms_between_sites": ["Co", "Si"], "Si_atom_farthest_off_a_site": {"height_A": 0.07, "neighbours_A": {"Co": [2.18, 2.34], "Si": [2.34, 2.47, 2.48, 2.49]}, "next_atom_beyond_those_A": 2.76, "Voronoi_volume_A3": 13.1, "from_the_nearest_Si_site_A": 2.2, "moment_muB": -0.0}, "host_atoms_well_off_their_sites": 2, "over_the_lowest_form_eV": {"r²SCAN": 0.64}}, {"form": "E", "atoms_between_sites": ["Si"], "Si_atom_farthest_off_a_site": {"height_A": 1.19, "neighbours_A": {"Co": [2.32, 2.39, 2.39, 2.47], "Si": [2.39, 2.45, 2.45, 2.46, 2.49, 2.51, 2.6]}, "next_atom_beyond_those_A": 3.07, "Voronoi_volume_A3": 10.8, "from_the_nearest_Si_site_A": 2.13, "moment_muB": -0.01}, "host_atoms_well_off_their_sites": 1, "over_the_lowest_form_eV": {"r²SCAN": 0.69}}, {"form": "F", "atoms_between_sites": ["Si", "Si"], "Si_atom_farthest_off_a_site": {"height_A": 0.12, "neighbours_A": {"Si": [2.26, 2.4, 2.41, 2.5], "Co": [2.42, 2.51]}, "next_atom_beyond_those_A": 2.81, "Voronoi_volume_A3": 13.9, "from_the_nearest_Si_site_A": 1.48}, "host_atoms_well_off_their_sites": 2, "over_the_lowest_form_eV": {"r²SCAN": 0.96}}, {"form": "G", "atoms_between_sites": ["Co", "Si"], "Si_atom_farthest_off_a_site": {"height_A": 0.05, "neighbours_A": {"Co": [2.12, 2.16, 2.43], "Si": [2.21, 2.33, 2.48]}, "next_atom_beyond_those_A": 2.88, "Voronoi_volume_A3": 12.4, "from_the_nearest_Si_site_A": 1.74}, "host_atoms_well_off_their_sites": 2, "over_the_lowest_form_eV": {"r²SCAN": 1.06}}], "main_hops": [{"hop": 1, "between_forms": ["A", "A"], "atoms_that_move_A": [["Si", 3.18], ["Si", 2.5], ["Si", 1.98]], "Si_at_the_top": {"height_A": 0.83, "neighbours_A": {"Co": [2.28, 2.32], "Si": [2.33, 2.35, 2.36, 2.38, 2.58]}, "next_atom_beyond_those_A": 3.0, "Voronoi_volume_A3": 13.4}, "top_over_its_two_ends_eV": {"r²SCAN": [1.36, 1.36]}, "top_over_the_lowest_form_eV": {"r²SCAN": 1.36}}], "lowest_route_along_[1-10]": {"hops_in_a_repeat": 1, "repeat_A": {"[1-10]": 1.88, "[33-2]": 6.23}, "highest_hop": 1, "migration_barrier_eV": {"r²SCAN": 1.36, "PBEsol": 1.11, "RPBE": 1.12}}, "lowest_route_along_[33-2]": {"hops_in_a_repeat": 1, "repeat_A": {"[1-10]": 1.88, "[33-2]": 6.23}, "highest_hop": 1, "migration_barrier_eV": {"r²SCAN": 1.36, "PBEsol": 1.11, "RPBE": 1.12}}}], "result": {"in the perfect crystal": {"migration_barrier_eV": {"r²SCAN": 3.03, "PBEsol": 2.78, "RPBE": 2.61}}, "along [1-10]": {"migration_barrier_eV": {"r²SCAN": 1.36, "PBEsol": 1.11, "RPBE": 1.12}}, "along [33-2]": {"migration_barrier_eV": {"r²SCAN": 1.36, "PBEsol": 1.11, "RPBE": 1.12}}, "segregation_energy_eV_negative_if_bound": {"r²SCAN": 0.11, "PBEsol": -0.06, "RPBE": -0.13}, "easiest_top_over_the_lowest_state_in_the_perfect_crystal_eV": {"r²SCAN": 1.47, "PBEsol": 1.06, "RPBE": 0.99}, "easiest_direction_less_the_perfect_crystal_eV": {"r²SCAN": -1.67, "PBEsol": -1.67, "RPBE": -1.49}, "agreement": "The methods agree on the sign. In r²SCAN, PBEsol and RPBE the migration barrier is lower along the boundary. They span 0.18 eV, or 11% of the largest.", "with_the_segregation_energy_counted": {"about": "That difference plus the segregation energy is the change in the activation energy of the flux that this defect carries, while it's dilute and in equilibrium with the perfect crystal. A strongly bound one soon fills its sites, and then gains less. Another defect may carry more.", "easiest_direction_less_the_perfect_crystal_eV": {"r²SCAN": -1.56, "PBEsol": -1.73, "RPBE": -1.63}, "agreement": "The methods agree on the sign. In r²SCAN, PBEsol and RPBE that flux has a lower activation energy along the boundary. They span 0.17 eV, or 10% of the largest."}, "log10_rates": {"about": "The common logarithm of (kT/h) exp(−E/kT), per second, with that migration barrier as E. The prefactor is assumed, and entropies and correlation are left out, so it may be off by a few powers of ten. It's for a defect that is already there.", "at_100_C": {"easiest direction": {"r²SCAN": -5.5, "PBEsol": -2.1, "RPBE": -2.2, "spread": 3.4}, "perfect crystal": {"r²SCAN": -28.0, "PBEsol": -24.7, "RPBE": -22.4, "spread": 5.6}}, "at_400_C": {"easiest direction": {"r²SCAN": 3.0, "PBEsol": 4.8, "RPBE": 4.8, "spread": 1.8}, "perfect crystal": {"r²SCAN": -9.5, "PBEsol": -7.7, "RPBE": -6.4, "spread": 3.1}}}}, "structures": {"of": "the Si interstitial, at the boundary, relaxed in r²SCAN", "cell_A": [[9.3966, 6.233, 0.0], [-5.638, 6.233, 0.0], [0.0, 0.0, 24.167]], "boundary_at_z_A": 12.08, "symbols": "Co Co Co Co Co Co Si Si Si Si Si Si Si Si Si Si Si Si Si Si Si Si Si Si Si Si Co Co Co Co Co Co Co Co Co Co Co Co Co Co Co Co Co Co Co Co Co Co Co Co Co Co Co Co Co Co Co Co Co Co Co Co Co Co Co Co Co Co Co Co Co Co Co Co Co Co Co Co Co Co Si Si Si Si Si Si Si Si Si Si Si Si Si Si Si Si Si Si Si Si Si Si Si Si Si Si Si Si Si Si Si Si Si Si Si Si Si Si Si Si Si Si Si Si Si Si Si Si Si Si Si Si Si Si Si Si Si Si Si Si Si Si Si Si Si Si Si Si Si Si Si Si Si Si Si Si Si Si Si Si Si Si Si Si Si Si Si Si Si Si Si Si Si Si Si Si Si Si Si Si Si", "lowest_form_A": [[7.51, 2.23, 22.85], [1.81, 0.6, 24.09], [5.7, 0.65, 24.14], [9.39, 8.46, 22.85], [3.69, 6.83, 24.09], [7.58, 6.89, 24.14], [5.77, 3.02, 0.04], [1.75, 3.0, 0.04], [3.74, 4.72, 1.1], [7.53, 4.78, 1.14], [3.75, 0.21, 1.38], [7.53, 0.15, 1.49], [1.9, 6.19, 22.57], [3.75, 0.09, 22.69], [7.52, 4.69, 23.04], [3.75, 4.53, 23.04], [7.65, 9.26, 0.04], [3.63, 9.23, 0.04], [5.62, 10.95, 1.1], [9.41, 11.02, 1.14], [5.63, 6.44, 1.38], [9.41, 6.39, 1.49], [3.78, 12.42, 22.57], [5.63, 6.33, 22.69], [9.4, 10.92, 23.04], [5.63, 10.76, 23.04], [5.64, 4.11, 2.03], [1.87, 4.04, 2.05], [3.77, 1.21, 3.44], [7.52, 1.22, 3.47], [3.77, 4.63, 5.23], [7.52, 4.64, 5.24], [1.88, 1.76, 6.71], [5.65, 1.78, 6.75], [5.64, 5.2, 8.49], [1.91, 5.19, 8.46], [7.56, 2.36, 9.97], [3.74, 2.33, 9.98], [1.86, 4.01, 10.75], [7.58, 5.61, 12.02], [3.7, 5.6, 12.06], [3.75, 2.2, 14.14], [7.52, 2.21, 14.15], [5.63, 5.06, 15.55], [1.89, 5.06, 15.61], [5.64, 1.64, 17.35], [1.87, 1.63, 17.36], [7.51, 4.51, 18.83], [3.76, 4.49, 18.87], [3.76, 1.06, 20.6], [7.52, 1.07, 20.6], [1.85, 3.91, 22.09], [5.66, 3.96, 22.1], [7.52, 10.34, 2.02], [3.75, 10.28, 2.05], [5.64, 7.44, 3.44], [9.4, 7.45, 3.47], [5.64, 10.86, 5.21], [9.41, 10.87, 5.22], [3.77, 7.98, 6.71], [7.52, 7.99, 6.74], [7.52, 11.42, 8.4], [3.75, 11.41, 8.47], [9.43, 8.57, 9.97], [5.62, 8.51, 10.0], [3.8, 10.24, 10.75], [9.57, 12.0, 11.93], [5.4, 11.9, 12.08], [5.63, 8.38, 14.12], [9.39, 8.46, 14.15], [7.5, 11.27, 15.67], [3.73, 11.28, 15.62], [7.51, 7.85, 17.36], [3.76, 7.86, 17.36], [9.4, 10.73, 18.85], [5.63, 10.72, 18.89], [5.64, 7.29, 20.6], [9.39, 7.3, 20.6], [3.73, 10.14, 22.09], [7.54, 10.19, 22.1], [5.64, 1.8, 2.28], [1.88, 1.77, 2.28], [3.77, 3.49, 3.26], [7.51, 3.49, 3.28], [1.89, 5.2, 4.03], [5.64, 5.2, 4.04], [1.89, 0.64, 4.71], [5.64, 0.66, 4.73], [3.77, 2.33, 5.52], [7.52, 2.33, 5.54], [1.89, 4.06, 6.4], [5.64, 4.07, 6.43], [3.77, 5.74, 7.22], [7.52, 5.74, 7.23], [7.53, 1.2, 7.93], [3.76, 1.22, 7.89], [1.89, 2.87, 8.65], [5.65, 2.92, 8.72], [7.46, 4.64, 9.68], [3.83, 4.64, 9.68], [7.51, 0.08, 10.44], [5.65, 6.15, 10.61], [1.88, 1.58, 10.94], [5.67, 1.78, 10.95], [3.64, 3.26, 12.12], [7.64, 3.25, 12.12], [5.65, 1.57, 13.19], [1.85, 1.51, 13.22], [5.65, 6.04, 13.47], [1.85, 6.1, 13.58], [3.75, 4.49, 14.38], [7.51, 4.49, 14.39], [5.63, 2.78, 15.38], [1.88, 2.78, 15.4], [7.52, 1.08, 16.15], [3.75, 1.08, 16.2], [7.49, 5.61, 16.83], [3.77, 5.6, 16.85], [5.63, 3.94, 17.64], [1.88, 3.93, 17.67], [7.52, 2.2, 18.53], [3.76, 2.2, 18.55], [5.64, 0.52, 19.35], [1.87, 0.51, 19.35], [1.88, 5.06, 20.06], [5.64, 5.06, 20.06], [7.51, 3.39, 20.77], [3.76, 3.35, 20.84], [1.95, 1.62, 21.77], [5.56, 1.65, 21.79], [7.52, 8.03, 2.28], [3.76, 8.0, 2.28], [5.65, 9.72, 3.25], [9.39, 9.72, 3.27], [3.75, 11.43, 4.03], [7.52, 11.44, 4.04], [3.77, 6.88, 4.71], [7.51, 6.89, 4.72], [5.65, 8.56, 5.53], [9.39, 8.56, 5.53], [3.76, 10.29, 6.4], [7.52, 10.28, 6.38], [5.62, 11.98, 7.18], [9.43, 11.99, 7.18], [9.4, 7.42, 7.93], [5.64, 7.43, 7.94], [3.77, 9.09, 8.66], [7.52, 9.12, 8.71], [9.38, 10.82, 9.51], [5.69, 10.78, 9.53], [9.38, 6.29, 10.46], [7.6, 12.56, 10.29], [3.76, 7.8, 10.95], [7.53, 7.91, 10.94], [5.57, 9.47, 12.12], [9.42, 9.52, 12.11], [7.53, 7.74, 13.18], [3.74, 7.71, 13.22], [7.5, 12.44, 13.82], [3.73, 12.35, 13.63], [5.6, 10.65, 14.52], [9.41, 10.67, 14.57], [7.49, 8.98, 15.39], [3.76, 8.99, 15.39], [9.39, 7.3, 16.15], [5.63, 7.29, 16.15], [9.4, 11.86, 16.88], [5.62, 11.84, 16.9], [7.51, 10.14, 17.7], [3.75, 10.15, 17.68], [9.39, 8.43, 18.54], [5.64, 8.42, 18.55], [7.52, 6.75, 19.35], [3.75, 6.75, 19.35], [3.74, 11.29, 20.06], [7.52, 11.29, 20.06], [9.39, 9.62, 20.78], [5.64, 9.57, 20.85], [3.83, 7.86, 21.78], [7.44, 7.88, 21.79], [-1.9, 4.77, 12.02]], "top_of_the_easiest_route_A": [[7.51, 2.23, 22.85], [1.81, 0.6, 24.09], [5.7, 0.65, 24.14], [9.39, 8.46, 22.85], [3.69, 6.83, 24.09], [7.58, 6.89, 24.14], [5.77, 3.02, 0.04], [1.75, 3.0, 0.04], [3.74, 4.72, 1.1], [7.53, 4.78, 1.14], [3.75, 0.21, 1.38], [7.53, 0.15, 1.49], [1.9, 6.19, 22.57], [3.75, 0.09, 22.69], [7.52, 4.69, 23.04], [3.75, 4.53, 23.04], [7.65, 9.26, 0.04], [3.63, 9.23, 0.04], [5.62, 10.95, 1.1], [9.41, 11.02, 1.14], [5.63, 6.44, 1.38], [9.41, 6.39, 1.49], [3.78, 12.42, 22.57], [5.63, 6.33, 22.69], [9.4, 10.92, 23.04], [5.63, 10.76, 23.04], [5.65, 4.11, 2.02], [1.87, 4.05, 2.05], [3.77, 1.21, 3.44], [7.52, 1.22, 3.47], [3.78, 4.63, 5.22], [7.53, 4.64, 5.24], [1.92, 1.73, 6.72], [5.64, 1.76, 6.75], [5.66, 5.24, 8.47], [1.95, 5.16, 8.41], [7.5, 2.4, 9.98], [3.8, 2.4, 10.0], [1.86, 4.05, 10.75], [7.62, 5.74, 12.01], [3.58, 5.72, 12.06], [3.72, 2.18, 14.11], [7.5, 2.22, 14.14], [5.61, 5.06, 15.54], [1.88, 5.04, 15.64], [5.62, 1.63, 17.33], [1.87, 1.62, 17.36], [7.5, 4.5, 18.82], [3.76, 4.48, 18.87], [3.76, 1.06, 20.6], [7.51, 1.07, 20.59], [1.85, 3.91, 22.08], [5.66, 3.96, 22.1], [7.52, 10.34, 2.03], [3.75, 10.28, 2.06], [5.65, 7.45, 3.44], [9.41, 7.45, 3.48], [5.67, 10.87, 5.27], [9.4, 10.87, 5.26], [3.76, 8.0, 6.71], [7.53, 8.02, 6.74], [7.57, 11.4, 8.63], [3.77, 11.4, 8.47], [9.49, 8.5, 9.96], [5.6, 8.49, 9.99], [3.77, 10.26, 10.76], [9.33, 11.72, 12.38], [5.49, 11.79, 12.22], [5.62, 8.38, 14.11], [9.39, 8.42, 14.18], [7.47, 11.26, 15.64], [3.72, 11.26, 15.62], [7.5, 7.85, 17.35], [3.75, 7.85, 17.35], [9.39, 10.73, 18.84], [5.62, 10.71, 18.89], [5.63, 7.29, 20.6], [9.39, 7.3, 20.6], [3.73, 10.14, 22.09], [7.54, 10.19, 22.1], [5.64, 1.8, 2.28], [1.89, 1.77, 2.28], [3.77, 3.48, 3.26], [7.51, 3.49, 3.28], [1.89, 5.2, 4.04], [5.66, 5.21, 4.03], [1.9, 0.65, 4.71], [5.64, 0.66, 4.73], [3.78, 2.33, 5.53], [7.52, 2.34, 5.54], [1.91, 4.03, 6.38], [5.65, 4.08, 6.41], [3.79, 5.76, 7.19], [7.54, 5.76, 7.22], [7.53, 1.2, 7.94], [3.79, 1.2, 7.98], [1.95, 2.84, 8.66], [5.65, 2.95, 8.67], [7.48, 4.69, 9.64], [3.82, 4.68, 9.64], [7.43, 0.07, 10.38], [5.63, 6.18, 10.62], [2.0, 1.47, 10.92], [5.63, 2.92, 11.26], [3.49, 3.38, 12.19], [7.75, 3.37, 12.19], [5.62, 1.47, 13.1], [1.83, 1.48, 13.21], [5.62, 6.07, 13.45], [1.83, 6.11, 13.65], [3.72, 4.48, 14.43], [7.49, 4.5, 14.42], [5.6, 2.75, 15.34], [1.87, 2.77, 15.39], [7.5, 1.07, 16.14], [3.74, 1.06, 16.14], [7.48, 5.6, 16.84], [3.76, 5.6, 16.86], [5.62, 3.93, 17.63], [1.87, 3.91, 17.68], [7.5, 2.19, 18.52], [3.75, 2.19, 18.54], [5.64, 0.51, 19.33], [1.86, 0.5, 19.35], [1.87, 5.06, 20.05], [5.63, 5.05, 20.05], [7.5, 3.38, 20.77], [3.76, 3.34, 20.84], [1.95, 1.62, 21.77], [5.56, 1.64, 21.79], [7.52, 8.04, 2.28], [3.77, 8.0, 2.28], [5.65, 9.73, 3.28], [9.39, 9.72, 3.28], [3.78, 11.43, 4.05], [7.53, 11.43, 4.05], [3.77, 6.88, 4.71], [7.52, 6.9, 4.73], [5.65, 8.56, 5.53], [9.42, 8.56, 5.54], [3.77, 10.3, 6.41], [7.54, 10.31, 6.46], [5.68, 11.97, 7.27], [9.42, 11.98, 7.22], [9.43, 7.41, 7.91], [5.64, 7.45, 7.92], [3.74, 9.09, 8.66], [7.53, 9.07, 8.73], [9.46, 10.7, 9.43], [5.66, 10.75, 9.55], [9.42, 6.28, 10.5], [8.93, 13.19, 10.62], [3.7, 7.81, 10.93], [7.56, 7.95, 10.94], [5.51, 9.45, 12.12], [9.46, 9.42, 12.11], [7.53, 7.8, 13.19], [3.72, 7.72, 13.22], [7.46, 12.32, 13.67], [3.71, 12.36, 13.65], [5.6, 10.68, 14.44], [9.37, 10.68, 14.48], [7.48, 8.99, 15.38], [3.75, 8.99, 15.39], [9.38, 7.28, 16.16], [5.62, 7.29, 16.14], [9.37, 11.84, 16.84], [5.6, 11.82, 16.88], [7.49, 10.14, 17.68], [3.75, 10.14, 17.67], [9.38, 8.43, 18.53], [5.62, 8.42, 18.54], [7.51, 6.74, 19.35], [3.74, 6.74, 19.34], [3.73, 11.29, 20.05], [7.51, 11.29, 20.06], [9.39, 9.62, 20.77], [5.64, 9.57, 20.84], [3.82, 7.86, 21.77], [7.43, 7.88, 21.79], [-1.97, 5.22, 11.16]]}, "notes_on_the_results": {"doubts": ["For the Si interstitial, at the boundary: its highest hop along [1-10] moves 3 atoms at once, by 7.7 Å in all, in a cell only 8.4 Å wide, so its barrier may depend on that width.", "For the Si interstitial, at the boundary: its highest hop along [33-2] moves 3 atoms at once, by 7.7 Å in all, in a cell only 8.4 Å wide, so its barrier may depend on that width.", "For the Si interstitial, in the perfect crystal: its lowest form has an atom on another element's site, and might come apart."]}, "run_times": ["search for forms and paths on the learned potential PET-MAD (181 atoms): 4,592 s on 16 vCPUs (Intel Xeon).", "r²SCAN relaxations of forms, paths and saddles in the DFT code, 33 runs (97 to 181 atoms): 170 to 2,128 s each on 8 vCPUs (AMD EPYC, Intel Xeon).", "search for forms and paths on the learned potential PET-MAD, 15 runs (97 to 181 atoms): 2 to 3,993 s each on 8 vCPUs (AMD EPYC, Intel Xeon).", "r²SCAN single point, with a search for lower electronic states, in the DFT code, 6 runs (181 atoms): 945 to 2,231 s each on 16 vCPUs (AMD EPYC, Intel Xeon, Intel Xeon 6975P-C).", "r²SCAN single point, with a search for lower electronic states, in the DFT code, in which at least one calculation stopped for want of memory, 2 runs (181 atoms): 1,593 to 2,557 s each on 16 vCPUs (AMD EPYC 9755, Intel Xeon 6975P-C).", "r²SCAN single point, with a search for lower electronic states, in the DFT code, 4 runs (180 to 325 atoms): 63 to 88 s each on one H100.", "r²SCAN single point, with a search for lower electronic states, in the DFT code (181 atoms): 2,002 s on 32 vCPUs (AMD EPYC 9755).", "PBEsol stresses of the perfect crystal, for its lattice, in the DFT code (3 atoms): 6 s on 16 vCPUs (AMD EPYC).", "PBEsol single point, with a search for lower electronic states, in the DFT code, 4 runs (180 to 181 atoms): 25 to 27 s each on one H100.", "RPBE stresses of the perfect crystal, for its lattice, in the DFT code (3 atoms): 6 s on 16 vCPUs (AMD EPYC).", "RPBE single point, with a search for lower electronic states, in the DFT code, 3 runs (181 atoms): 26 to 28 s each on one H100.", "RPBE single point, with a search for lower electronic states, in the DFT code (180 atoms): 26 s on one H200.", "r²SCAN single point, with a search for lower electronic states, in the DFT code, 6 runs (96 to 97 atoms): 333 to 702 s each on 8 vCPUs (AMD EPYC).", "PBEsol single point, with a search for lower electronic states, in the DFT code, 3 runs (96 to 97 atoms): 149 to 208 s each on 8 vCPUs (AMD EPYC).", "RPBE single point, with a search for lower electronic states, in the DFT code, 3 runs (96 to 97 atoms): 137 to 259 s each on 8 vCPUs (AMD EPYC, Intel Xeon).", "r²SCAN relaxation (97 atoms): 82 s on 8 vCPUs (AMD EPYC).", "r²SCAN relaxation (325 atoms): 16 s on one H100."]}